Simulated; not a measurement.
{"title": "Electromigration barriers: the Y interstitial in Al2Y", "crystal": {"formula": "Al2Y", "structure": "C15", "space group": "Fd-3m (227)", "r²SCAN conventional cell's edges in Å, and its angles": [7.855, 7.855, 7.855, 90.0, 90.0, 90.0]}, "method": "Plane-wave PAW DFT in our DFT code, in a periodic cell of 96 sites, at the perfect crystal's lattice at 0 K, with no spin–orbit coupling or zero-point energy. The learned potential PET-MAD proposed the starting structures, and gives none of the values. Structures and vibrations are r²SCAN's, without spin, with 0.25 eV of Gaussian smearing and k-points about 0.23 Å⁻¹ apart. Energies are single points on an interpolated mesh that is three times as fine, extrapolated from 0.15 eV of smearing to none, each with a search for lower electronic and magnetic states at 0.40 Å⁻¹. PBEsol and RPBE take those structures, scaled to their own volumes of the crystal. The smooth cutoff's middle is 360 eV in r²SCAN and 360 eV in the others. Each energy is corrected to zero pressure, by r²SCAN's stress and bulk modulus. The vibrations of the saddle of hop 2, the saddle of hop 4, the saddle of hop 5, the saddle of hop 6, the saddle of hop 7, the saddle of hop 8, the saddle of hop 9, the saddle of hop 10 and the saddle of hop 11 were run separately, in 31 minutes on an H100, and aren't among its listed runs.", "lab_check": "This method missed its lab check. The main method differed from the measured values of 12 energies of vacancies' formation and migration by 12% on average; 5 elements' activation energies of self-diffusion by 3% on average; 5 elements' diffusion coefficients at high temperatures by a factor of 6.9 on average (all too low); 7 tracers' activation energies in compounds by 27% on average (5 too high); and 4 tracers' diffusion coefficients in compounds by a factor of 110 on average (all too low). Those are in Al, Co, Cu, Mo, MoSi2, Ni2Si, Ni3Al, NiAl, TiAl and W, and we found no firm value for Ru, Rh or Ir. Only the compounds' tracers were outside our limits. Compounds were taken as exactly stoichiometric, though a slight excess of one element can move their energies by more than these misses.", "our_tests": "In r²SCAN, in five or six crystals of high symmetry, cells of over twice the size moved 24 single defects' formation energies by 2% on average (0.13 eV at most), and 10 vacancies' barriers by 2% (0.08 eV). One of those cells' 9 searches for an interstitial missed its lowest form, by 0.2 eV. Denser k-points moved such energies by under 1% on average, and prefactors by up to threefold. A second search, on another potential, repeated 20 of 20 defects' barriers, and VASP's single points differed on 13 by under 1% on average (0.04 eV at most). A search can still miss a lower form or route. ", "about": "As this defect travels it carries 1 Y atom with it. A migration barrier is the highest saddle of the lowest route found on which the defect advances without end, over the lowest form that has the same atoms, which needn't lie on that route. How much it carries depends on its number too, so the activation energy adds its formation energy, with atoms taken from or given to the bulk. That is an effective energy at 300 °C, with the chemical potentials that the bulk's single defects set at the exact composition. Rates are from classical harmonic transition-state theory, with the forms in equilibrium with each other, and are poor for barriers under about 0.15 eV. All methods use r²SCAN's vibrations of all the free atoms, in which any mode under 1.0 THz counts as that, but for a saddle's unstable one. Diffusion is that of a walk on the listed hops. A hop with no prefactor of its own takes that of r²SCAN's limiting one, and a form with no vibrations of its own takes the entropy of r²SCAN's lowest. The walk's count of parallel paths can be threefold off. The temperatures stand for a working chip, an accelerated test and the hottest step in making its wiring, at zero pressure. The current's force isn't calculated here. Lengths are in Å, volumes in Å³, charges in e and moments in μB. Bader charges are rough, and are left out where the program found their basins unstable. In r²SCAN the Y interstitial rests at 0 K as Y on Al's site and Al interstitial, which is 1.32 eV lower, and its barrier counts from there.", "search": {"about": "The potential tried the extra atom's hops, alone and in exchange with a neighbour. The defect could have at most two further misplaced atoms or empty sites, within about 5 Å. It sought no saddle over 7 eV. r²SCAN screened the likely hops by single points, and refined the lowest routes by climbing-image elastic bands.", "on the potential": {"forms": 8, "elastic bands": 718}, "in r²SCAN": {"single points": 21, "relaxations": 13, "elastic bands": 20}}, "effective formation energy of its lowest form, eV": {"r²SCAN": 5.09, "PBEsol": 4.6, "RPBE": 4.54, "spread": "0.55 eV, or 12% of their mean size"}, "binding energy of form 1 against its parts far apart (Y on Al's site and Al interstitial), in eV, positive if bound": {"r²SCAN": 0.88, "PBEsol": 0.78, "RPBE": 0.78}, "supercell": [[7.8549, 7.8549, 7.8549], [-7.8549, 7.8549, 7.8549], [7.8549, -7.8549, 7.8549]], "perfect crystal, in r²SCAN": {"Al": {"mean Bader charge": -0.69, "mean Bader volume": 21.7}, "Y": {"mean Bader charge": 1.39, "mean Bader volume": 17.1}}, "forms, with energies over each method's lowest": [{"form": 1, "energy, eV": {"r²SCAN": 0.0, "PBEsol": 0.0, "RPBE": 0.0}, "in r²SCAN": {"parts": [{"part": "Y on Al's site", "neighbours": {"Al": "4 at 2.93, 1 at 2.97, 1 at 2.99, 1 at 3.03", "Y": "2 at 3.19, 2 at 3.41, 1 at 3.45, 1 at 3.48"}}, {"part": "Al interstitial", "neighbours": {"Al": "1 at 2.45, 2 at 2.47", "Y": "1 at 2.56, 1 at 3.03"}}], "the parts' distances from each other, from an antisite's lattice site": [3.23], "other atoms far off any site, with that distance": [["Y", 0.98]], "structure": {"elements, in order": "Al64Y33", "positions": [[2.9353, 2.8404, 4.9713], [-2.8819, 10.6954, 10.7905], [5.103, 4.4371, 5.1054], [6.9489, 4.8567, 6.9485], [6.8469, 2.9418, 8.8488], [0.9942, 10.7969, 14.7022], [8.8525, 4.9344, 8.8527], [6.8214, 0.9943, 10.8017], [6.8303, -0.9569, 12.7798], [8.6619, -0.937, 10.7499], [8.7038, 1.0454, 12.8134], [2.9446, -2.9071, 2.9452], [10.758, 3.0788, 12.8128], [-2.8974, 3.0784, 10.7584], [4.9118, -2.9378, 4.9119], [6.8639, -2.9854, 6.8644], [6.8536, -4.9344, 8.8116], [0.9569, 2.9207, 14.7092], [8.7943, -2.9523, 8.795], [10.805, 0.9848, 14.6662], [2.9371, 6.8801, 8.8487], [5.0734, 6.7717, 7.2233], [4.9057, 8.8566, 8.8441], [2.9408, 4.9054, 10.8071], [2.9432, 2.9486, 12.7717], [4.886, 2.9474, 10.8117], [4.9049, 4.9126, 12.7735], [-0.9829, 0.9798, 2.9556], [6.8701, 6.8781, 12.7785], [0.9869, -0.9736, 2.9646], [0.9629, 0.9561, 4.9375], [6.8699, 4.922, 14.7471], [6.8926, 2.9356, 16.6847], [8.8186, 2.9648, 14.7515], [8.8293, 4.9179, 16.7028], [2.9375, 0.9578, 6.8895], [2.9438, -0.9992, 8.8443], [4.8993, -1.0158, 6.8773], [4.8837, 0.9642, 8.855], [-0.9646, 8.8129, 10.7918], [-0.9774, 6.8394, 12.7546], [0.9896, 6.8563, 10.7985], [1.0, 8.8193, 12.7388], [2.9515, -2.9499, 10.7958], [2.9562, 10.8024, 12.7408], [-2.9392, 2.9478, 2.9427], [-2.937, 4.9126, 4.9053], [2.9468, 8.8494, 14.6765], [2.8957, 6.9186, 16.5173], [4.9253, 6.8981, 14.6853], [4.9591, 8.9003, 16.5598], [-0.9625, 4.9223, 6.8698], [-0.958, 2.9653, 8.8194], [0.975, 2.9354, 6.8921], [0.9932, 4.9179, 8.829], [-1.0429, 0.9849, 10.8056], [7.2236, 6.7726, 20.7835], [0.9941, -0.9748, 10.7923], [0.9899, 1.0021, 12.7612], [2.956, 0.9805, 14.7273], [-4.8902, 6.8816, 8.8417], [-2.9308, 6.8787, 6.8704], [-2.9165, 8.8115, 8.8172], [12.6313, -1.0145, 12.6299], [1.9538, 1.933, 1.9537], [0.0493, 0.0066, 0.0494], [5.9577, 1.8283, 5.9574], [3.9309, -0.0177, 3.9305], [5.8674, -1.9745, 9.81], [3.9337, -3.9488, 7.8481], [9.6673, 2.1398, 9.6676], [7.828, -0.0084, 7.8286], [5.8078, -6.0233, 5.8076], [11.2375, 0.6139, 11.2387], [1.9924, 5.9833, 5.9095], [-0.0411, 3.9111, 3.9555], [1.9584, 1.9732, 9.8183], [-0.0013, -0.0032, 7.877], [5.9256, 5.8565, 9.8924], [3.928, 3.8989, 7.8895], [5.866, 1.9768, 13.7559], [3.9042, 0.0012, 11.781], [1.9537, -1.9536, 5.911], [7.8474, 3.9374, 11.8065], [-1.9437, 5.9014, 9.8086], [-3.9029, 3.937, 7.8482], [1.9628, 9.8283, 9.8133], [0.0226, 7.8511, 7.8534], [1.955, 5.8805, 13.7235], [-0.0067, 3.9067, 11.7889], [-1.9539, 1.9766, 5.8662], [3.9254, 7.8561, 11.7591], [5.9112, 5.9847, 17.702], [3.9561, 3.9122, 15.6703], [-5.817, 5.8566, 5.9263], [0.0349, 11.7541, 11.7838], [10.9061, -2.8088, 10.9049]]}}}, {"form": 2, "energy, eV": {"r²SCAN": 1.32, "PBEsol": 1.16, "RPBE": 1.48}, "in r²SCAN": {"parts": [{"part": "Y interstitial", "neighbours": {"Y": "2 at 2.54", "Al": "1 at 2.62, 2 at 2.82"}}], "other atoms far off any site, with that distance": [["Al", 0.7], ["Y", 0.66], ["Y", 0.66]]}}], "hops, with energies likewise": [{"hop": 1, "from form": 2, "to form": 2, "moves": ["Y goes 0.86 Å along about ⟨01-1⟩"], "saddle, eV": {"r²SCAN": 1.33, "PBEsol": 1.17, "RPBE": 1.48}}, {"hop": 2, "from form": 2, "to form": 2, "moves": ["Y goes 1.91 Å along about ⟨110⟩"], "saddle, eV": {"r²SCAN": 1.52, "PBEsol": 1.34, "RPBE": 1.59}, "r²SCAN Vineyard prefactor from form 1, THz": 9.1, "note": "To within 0.15 Å, its saddle is also that of hop 3, and they share its rate in the diffusion."}, {"hop": 3, "from form": 2, "to form": 2, "moves": ["Y goes 2.1 Å along about ⟨021⟩"], "saddle, eV": {"r²SCAN": 1.52, "PBEsol": 1.34, "RPBE": 1.59}, "r²SCAN Vineyard prefactor from form 1, THz": 9.1, "note": "To within 0.15 Å, its saddle is also that of hop 2, and they share its rate in the diffusion."}, {"hop": 4, "from form": 2, "to form": 2, "moves": ["Y goes 1.75 Å, from off the sites to Y's site", "Y goes 1.74 Å, from Y's site to off the sites"], "saddle, eV": {"r²SCAN": 1.54, "PBEsol": 1.37, "RPBE": 1.68}, "r²SCAN Vineyard prefactor from form 1, THz": 23.0, "note": "To within 0.15 Å, its saddle is also that of hops 5, 6, 7, 8, 9, 10 and 11, and they share its rate in the diffusion."}, {"hop": 5, "from form": 2, "to form": 2, "moves": ["Y goes 2.14 Å, from Y's site to off the sites", "Y goes 2.13 Å, from off the sites to Y's site"], "saddle, eV": {"r²SCAN": 1.54, "PBEsol": 1.37, "RPBE": 1.68}, "r²SCAN Vineyard prefactor from form 1, THz": 23.0, "note": "To within 0.15 Å, its saddle is also that of hops 4, 6, 7, 8, 9, 10 and 11, and they share its rate in the diffusion."}, {"hop": 6, "from form": 2, "to form": 2, "moves": ["Y goes 1.87 Å, from off the sites to Y's site", "Y goes 1.58 Å, from Y's site to off the sites"], "saddle, eV": {"r²SCAN": 1.53, "PBEsol": 1.37, "RPBE": 1.68}, "r²SCAN Vineyard prefactor from form 1, THz": 23.0, "note": "To within 0.15 Å, its saddle is also that of hops 4, 5, 7, 8, 9, 10 and 11, and they share its rate in the diffusion."}, {"hop": 7, "from form": 2, "to form": 2, "moves": ["Y goes 1.86 Å, from off the sites to Y's site", "Y goes 1.55 Å, from Y's site to off the sites"], "saddle, eV": {"r²SCAN": 1.54, "PBEsol": 1.37, "RPBE": 1.68}, "r²SCAN Vineyard prefactor from form 1, THz": 23.0, "note": "To within 0.15 Å, its saddle is also that of hops 4, 5, 6, 8, 9, 10 and 11, and they share its rate in the diffusion."}, {"hop": 8, "from form": 2, "to form": 2, "moves": ["Y goes 1.35 Å, from Y's site to off the sites", "Y goes 1.35 Å, from off the sites to Y's site"], "saddle, eV": {"r²SCAN": 1.54, "PBEsol": 1.37, "RPBE": 1.68}, "r²SCAN Vineyard prefactor from form 1, THz": 23.0, "note": "To within 0.15 Å, its saddle is also that of hops 4, 5, 6, 7, 9, 10 and 11, and they share its rate in the diffusion."}, {"hop": 9, "from form": 2, "to form": 2, "moves": ["Y goes 1.25 Å, from Y's site to off the sites", "Y goes 1.25 Å, from off the sites to Y's site"], "saddle, eV": {"r²SCAN": 1.54, "PBEsol": 1.37, "RPBE": 1.68}, "r²SCAN Vineyard prefactor from form 1, THz": 23.0, "note": "To within 0.15 Å, its saddle is also that of hops 4, 5, 6, 7, 8, 10 and 11, and they share its rate in the diffusion."}, {"hop": 10, "from form": 2, "to form": 2, "moves": ["Y goes 1.64 Å, from off the sites to Y's site", "Y goes 1.38 Å along about ⟨10-1⟩, from Y's site to off the sites"], "saddle, eV": {"r²SCAN": 1.54, "PBEsol": 1.37, "RPBE": 1.68}, "r²SCAN Vineyard prefactor from form 1, THz": 23.0, "note": "To within 0.15 Å, its saddle is also that of hops 4, 5, 6, 7, 8, 9 and 11, and they share its rate in the diffusion."}, {"hop": 11, "from form": 2, "to form": 2, "moves": ["Y goes 2.26 Å along about ⟨011⟩, from off the sites to Y's site", "Y goes 2.22 Å along about ⟨1-20⟩, from Y's site to off the sites"], "saddle, eV": {"r²SCAN": 1.54, "PBEsol": 1.37, "RPBE": 1.68}, "r²SCAN Vineyard prefactor from form 1, THz": 23.0, "note": "To within 0.15 Å, its saddle is also that of hops 4, 5, 6, 7, 8, 9 and 10, and they share its rate in the diffusion."}], "directions": {"in any direction": {"the hops in one period of r²SCAN's route, each in some orientation and sense": [3, 3, 3, 3], "limiting hop": {"r²SCAN": 3, "PBEsol": 3, "RPBE": 3}, "migration barrier, eV": {"r²SCAN": 1.52, "PBEsol": 1.34, "RPBE": 1.59, "spread": "0.25 eV, or 17% of their mean size"}, "form 1 isn't on this route, whose barrier from its own lowest form is, in eV": {"r²SCAN": 0.2, "PBEsol": 0.18, "RPBE": 0.11}, "activation energy, with its formation, eV": {"r²SCAN": 6.61, "PBEsol": 5.94, "RPBE": 6.12, "spread": "0.66 eV, or 11% of their mean size"}, "r²SCAN migration volume": -7.2, "rates": {"r²SCAN unstable mode, i THz": 2.0, "r²SCAN Vineyard prefactor from form 1, in the fixed cell, THz": 9.1, "prefactor with thermal expansion, as used, THz": 1.9, "log10 of the passages over one such saddle each way, per second, over the number of defects in the lowest form": {"100 °C": {"r²SCAN": -8.2, "PBEsol": -5.9, "RPBE": -9.2, "spread": 3.3}, "300 °C": {"r²SCAN": -1.1, "PBEsol": 0.5, "RPBE": -1.7, "spread": 2.2}, "400 °C": {"r²SCAN": 0.9, "PBEsol": 2.2, "RPBE": 0.4, "spread": 1.8}}}, "log10 of the defect's own diffusion coefficient at 300 °C, in cm²/s": {"r²SCAN": -16.5, "PBEsol": -15.0, "RPBE": -17.5}, "limiting saddle, in r²SCAN": {"moving atoms": [{"element": "Y", "off the straight line": 0.32, "neighbours": {"Y": "1 at 2.51, 2 at 2.99", "Al": "2 at 2.57, 4 at 3.17"}, "Bader charge": 0.5, "Bader volume": 18.3, "moment": 0.27}], "structure": {"elements, in order": "Al64Y33", "positions": [[2.9277, 2.953, 4.9278], [-2.9615, 10.7979, 10.7979], [4.8732, 4.8918, 4.8917], [6.8212, 4.8795, 6.8394], [6.8751, 2.965, 8.8233], [0.9656, 10.7875, 14.7313], [8.8752, 4.9718, 8.8083], [6.8797, 0.9842, 10.7708], [6.8582, -0.9702, 12.7603], [8.8221, -0.9778, 10.7909], [8.8573, 0.9734, 12.7447], [2.909, -3.0903, 3.0903], [10.8198, 2.9047, 12.805], [-2.9264, 2.9086, 10.8249], [4.9285, -2.9701, 4.9464], [6.8752, -2.9649, 6.8864], [6.8211, -4.8795, 8.8702], [1.0205, 2.8834, 14.7565], [8.8203, -2.9325, 8.8334], [10.7525, 0.9777, 14.732], [2.8977, 6.8771, 8.8327], [4.7549, 6.8244, 6.8245], [4.755, 8.8852, 8.8853], [2.9649, 4.9501, 10.7596], [2.9091, 3.0902, 12.6196], [4.9285, 2.9701, 10.7635], [4.9285, 4.9463, 12.7396], [-1.0337, 1.0155, 2.9753], [6.8751, 6.8864, 12.7447], [1.0203, -0.9534, 2.8833], [0.9655, 0.9785, 4.9223], [6.8797, 4.939, 14.7254], [6.8582, 2.9496, 16.6799], [8.8573, 2.965, 14.7364], [8.8221, 4.9188, 16.6874], [2.9394, 0.9799, 6.8769], [2.9394, -0.98, 8.8328], [4.9035, -0.9855, 6.879], [4.9035, 0.9855, 8.8307], [-0.9966, 8.8251, 10.8044], [-0.9752, 6.8706, 12.7938], [1.0025, 6.8816, 10.8199], [0.9673, 8.8326, 12.7736], [2.9277, -2.953, 10.782], [2.9277, 10.782, 12.7567], [-2.9817, 2.9631, 2.963], [-2.9617, 4.9119, 4.9119], [2.9394, 8.8329, 14.7297], [2.9393, 6.8769, 16.6896], [4.9035, 6.8791, 14.7241], [4.9035, 8.8307, 16.6952], [-0.9967, 4.9054, 6.8847], [-0.9752, 2.916, 8.8391], [0.9673, 2.9361, 6.8771], [1.0025, 4.8899, 8.8282], [-0.9797, 0.9685, 10.8197], [6.821, 6.8395, 20.5891], [0.9655, -0.9784, 10.7874], [1.0205, 0.9533, 12.8265], [3.5551, 1.3949, 14.3146], [-4.2999, 6.4594, 9.2503], [-2.9951, 6.8864, 6.8865], [-2.9952, 8.8232, 8.8234], [10.7826, -2.927, 10.8079], [1.9154, 0.0001, 0.0004], [-0.5901, 0.0, -0.0004], [5.8763, 1.9593, 5.8879], [3.9245, 0.0124, 3.948], [5.8763, -1.9593, 9.8217], [3.9085, -3.9218, 7.8656], [9.8138, 1.9582, 9.8145], [7.8459, 0.0001, 7.8548], [5.8528, -5.884, 5.8839], [11.7634, -0.0108, 11.7766], [1.9239, 5.8917, 5.8917], [-0.0363, 3.9555, 3.9555], [1.9589, 1.9597, 9.813], [-0.009, 0.0, 7.8548], [5.853, 5.884, 9.8256], [3.9086, 3.9217, 7.8441], [6.1114, 2.0667, 13.6431], [3.9245, -0.0125, 11.7617], [1.9589, -1.9596, 5.8967], [7.8736, 3.9585, 11.7512], [-1.7432, 5.7883, 9.9215], [-3.9304, 3.9069, 7.8424], [1.9239, 9.8181, 9.818], [-0.011, 7.8549, 7.8549], [1.9589, 5.8967, 13.7501], [0.0188, 3.8964, 11.8134], [-1.9785, 1.9669, 5.8955], [3.9086, 7.8657, 11.788], [5.8763, 5.888, 17.6689], [3.9244, 3.9479, 15.7222], [-5.9768, 5.7387, 5.7386], [-0.0362, 11.7543, 11.7542], [9.7333, -5.7387, 9.9711]]}}}}, "for reference, copper's vacancy, calculated alike": {"migration barrier, eV": {"r²SCAN": 0.81, "PBEsol": 0.82, "RPBE": 0.69}, "activation energy, with its formation, eV": {"r²SCAN": 1.96, "PBEsol": 2.07, "RPBE": 1.68}}, "doubts": ["Some of these results are doubtful; see the notes after them."], "notes_on_the_results": {"doubts": ["The potential's search left paths untried or unsettled that might be lower."]}, "run_times": ["r²SCAN relaxation of the crystal, and its stresses in each functional, in our DFT code (6 atoms): 37 s on 16 vCPUs (AMD EPYC).", "r²SCAN relaxation in our DFT code (96 atoms): 11 s on 16 vCPUs (AMD EPYC).", "r²SCAN single point, with a search for lower electronic states, in our DFT code (96 atoms): 258 s on 16 vCPUs (AMD EPYC).", "PBEsol single point, with a search for lower electronic states, in our DFT code (96 atoms): 77 s on 16 vCPUs (AMD EPYC).", "RPBE single point, with a search for lower electronic states, in our DFT code (96 atoms): 100 s on 16 vCPUs (AMD EPYC).", "r²SCAN vibrations in our DFT code, 3 runs (96 to 97 atoms): 9 to 162 s each on one H200.", "search for forms and paths on a learned potential (97 atoms): 7,935 s on 16 vCPUs (AMD EPYC).", "r²SCAN single points on proposed structures in our DFT code, 4 runs (97 atoms): 8 to 11 s each on one H200.", "r²SCAN relaxation in our DFT code, 13 runs (97 atoms): 7 to 11 s each on one H200.", "r²SCAN climbing-image elastic band in our DFT code, 20 runs (97 atoms): 14 to 32 s each on one H200.", "r²SCAN single point, with a search for lower electronic states, in our DFT code, 13 runs (97 atoms): 13 to 21 s each on one H200.", "PBEsol single point, with a search for lower electronic states, in our DFT code, 13 runs (97 atoms): 9 to 15 s each on one H200.", "RPBE single point, with a search for lower electronic states, in our DFT code, 13 runs (97 atoms): 10 to 18 s each on one H200.", "r²SCAN vibrations, for some of the atoms, in our DFT code, 3 runs (97 atoms): 1,295 to 1,895 s each on 16 vCPUs (Intel Xeon)."]}